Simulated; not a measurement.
{"formula": "CoPt2S4", "space_group": "Imma", "property": "Bader charges", "method": {"name": "r²SCAN, with Bader's analysis of the density", "program": "our DFT code", "known_error": "In our tests on over 100 crystals, our DFT code's and VASP's mean charges of an element differed by 0.01 e in the median, and by about 0.3 e at most, in perchlorates, where our DFT code's match a calculation with all the electrons."}, "notes": ["Sites are numbered by element in the order of the structure's list, and are given only where an element's atoms differ by 0.05 e or more.", "A Bader charge is not an oxidation state: in a salt it's usually smaller, and in an alloy it also counts how the atoms share the space.", "Our own script averages the atoms' charges, and gives any maximum of the density on a bond between two like atoms of a non-metal or metalloid to those atoms.", "Electrons between the atoms, as in an electride, count as an atom's unless the density has a maximum there.", "The values leave out spin–orbit coupling."], "values": {"mean_charges_e": {"Co": 0.77, "Pt": 0.33, "S": -0.36}, "charges_of_unlike_sites_e": {"Pt1": 0.47, "Pt2": 0.18, "S1": -0.4, "S2": -0.31}, "mean_basin_volumes_Å3": {"Co": 9.3, "Pt": 18.8, "S": 17.4}}, "structure": {"cell": {"a": 6.791, "b": 7.005, "c": 9.779}, "sites": [["Co", "4c", 0.25, 0.25, 0.25], ["Pt", "4a", 0, 0, 0], ["Pt", "4e", 0, 0.25, 0.6293], ["S", "8h", 0, 0.0317, 0.2441], ["S", "8i", 0.2353, 0.25, 0.019]], "relaxed_in": "r²SCAN", "starting_structure": "a guess, made by putting other elements into another crystal's structure, and relaxing or resizing it with learned potentials"}, "ground_state": {"method": "r²SCAN", "program": "our DFT code", "energy_above_hull_meV_per_atom": 98, "magnetic_order": "none"}, "run_times": {"this_property": ["Our DFT code, r²SCAN single point with Bader charges (14 atoms, 384 k-points): 9 s on 16 vCPUs (AMD EPYC)."]}}